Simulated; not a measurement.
{"property": "energy of slip along a plane", "host": "GaSb", "host_structure": "zinc-blende", "slip": "slip by 1/6[1 1 -2] on (1 1 1), in the glide set", "condition": "+2% of biaxial strain", "series": ["The slip by 1/6[1 1 -2] on (1 1 1), in the glide set in zinc-blende GaSb, by biaxial strain"], "definition": "It's the generalised stacking-fault energy: the excess over the perfect crystal, for each unit of area, as the crystal above a plane slips on that below. Its highest value is the unstable fault energy, and isn't a dislocation's Peierls barrier. On the straight path the atoms and the cell relax only along the normal. No atom relaxes along the vector, and the plane keeps its smallest cell, so a lower route may exist. The strain lies in the fault's plane, and the crystal is free along the normal.", "method": "r²SCAN, with plane waves and PAW, in a leaning periodic cell of 12 atoms with no vacuum, and one slip plane in its 21 Å. The learned potential PET-MAD mapped 99 shifts, up to 0.9 Å to either side of the straight path, in the unstrained neutral crystal. It found no route over 4% lower, and r²SCAN's top fell by under 2% when it was shaken and freed sideways. The plane waves faded out smoothly about a cutoff of 360 eV, with Gaussian smearing of 0.05 eV, and energies are taken to zero width. It was relaxed on 6×6×1 k-points, and its energy is on 11×11×1. The DFT code's search for lower electronic states ran on each final structure, and included magnetic ones. HSE06, PBEsol and LDA repeated the highest points and the end as single points on r²SCAN's structures, at 300, 300 and 300 eV. The structures were scaled by 0.997 for PBEsol and 0.986 for LDA, which brings the pure host to that functional's own volume. HSE06 took the coarser mesh, and its energies add r²SCAN's change from that to the finer one. There is no spin–orbit coupling, and no vibration or temperature. Neighbours are listed out to 3.24 Å, or to 1.22 times the nearest one's distance if that is more.", "known_errors": "The energy of slip hasn't been checked against measurements. Cells half as long again moved six curves' tops by 0.3% on average. A search on a wider grid, with about four times the points, found no lower unbroken path for any of 20 curves drawn at random. The effect of strain or of carriers hasn't been checked against measurements.", "doubts": ["Some of these results are doubtful; see the notes after them."], "geometry_r2SCAN": {"vector_in_the_printed_cells_ang": [2.212, 1.277, 0.0], "its_length_ang": 2.554, "gap_between_the_atomic_planes_ang": 0.851}, "straight_path": {"highest_energy_mJ_per_m2": {"r2SCAN": 1028, "HSE06": 1058, "PBEsol": 977, "LDA": 1029}, "its_share_of_the_vector": 0.5, "steepest_slope_r2SCAN_GPa": 13.32, "curve_r2SCAN": {"share_of_the_vector": [0.1, 0.2, 0.3, 0.4, 0.5, 0.6, 0.7, 0.8, 0.9, 1.0], "energy_mJ_per_m2": [165, 493, 787, 966, 1028, 981, 815, 534, 219, 62.0], "restoring_stress_GPa": [11.3, 12.78, 9.39, 4.56, 0.29, -4.01, -8.76, -12.36, -10.87, 0.0], "expansion_along_the_normal_ang": [0.03, 0.1, 0.19, 0.27, 0.25, 0.2, 0.14, 0.08, 0.05], "gap_on_the_mesh_eV": [0.25, 0.04, 0.0, 0.0, 0.0, 0.0, 0.0, 0.0, 0.21, 0.34], "shortest_distance_across_the_plane_ang": ["Sb–Ga 2.60", "Sb–Ga 2.56", "Sb–Ga 2.54", "Sb–Ga 2.54", "Sb–Ga 2.55", "Sb–Ga 2.55", "Sb–Ga 2.54", "Sb–Ga 2.56", "Sb–Ga 2.60", "Sb–Ga 2.70"]}, "at_the_highest_point_r2SCAN": {"on_the_coarser_mesh_mJ_per_m2": 1015, "nearest_inequivalent_atoms": [{"element": "Sb", "height_ang": -4.1, "neighbours_ang": "1 Ga at 2.666, 3 Ga at 2.685", "bader_charge_e": -0.35}, {"element": "Ga", "height_ang": -3.27, "neighbours_ang": "1 Sb at 2.642, 3 Sb at 2.685", "bader_charge_e": 0.4}, {"element": "Sb", "height_ang": -0.63, "neighbours_ang": "2 Ga at 2.546, 1 Ga at 2.642", "bader_charge_e": -0.44}, {"element": "Ga", "height_ang": 0.63, "neighbours_ang": "2 Sb at 2.546, 1 Sb at 2.622", "bader_charge_e": 0.38}, {"element": "Sb", "height_ang": 3.25, "neighbours_ang": "1 Ga at 2.622, 3 Ga at 2.686", "bader_charge_e": -0.36}, {"element": "Ga", "height_ang": 4.08, "neighbours_ang": "1 Sb at 2.656, 3 Sb at 2.686", "bader_charge_e": 0.38}], "cell_ang": [[4.423, 0.0, 0.0], [2.212, 3.83, 0.0], [1.106, 0.638, 21.333]], "atoms_ang": ["Ga 2.212 1.277 0.323", "Sb 2.212 1.277 2.984", "Ga 4.423 2.554 3.816", "Sb 4.423 2.554 6.482", "Ga 6.635 3.830 7.311", "Sb 6.635 3.830 9.954", "Ga 3.317 1.915 11.214", "Sb 3.317 1.915 13.837", "Ga 5.529 3.192 14.668", "Sb 5.529 3.192 17.324", "Ga 1.106 0.638 18.162", "Sb 1.106 0.638 20.820"]}}, "energy_at_the_straight_path's_end_mJ_per_m2": {"r2SCAN": 62.0, "HSE06": 55.0, "PBEsol": 57.4, "LDA": 60.6}, "perfect_crystal_r2SCAN": {"space_group": "F-43m (216)", "unstrained_cell_to_which_the_indices_refer": {"a_ang": 6.132, "b_ang": 6.132, "c_ang": 6.132, "alpha": 90.0, "beta": 90.0, "gamma": 90.0}, "bulk_modulus_at_fixed_shape_and_sites_GPa": 54, "unstrained_gap_eV": 0.42, "stress_xx_yy_zz_GPa_tension_positive": [2.3, 2.3, -0.1], "atoms": [{"element": "Ga", "neighbours_ang": "1 Sb at 2.660, 3 Sb at 2.692", "bader_charge_e": 0.38}, {"element": "Sb", "neighbours_ang": "1 Ga at 2.660, 3 Ga at 2.692", "bader_charge_e": -0.38}]}, "notes_on_the_results": {"doubts": ["In HSE06 the DFT code warned of gap_may_close. That is a numerical caution on a cell with little or no gap, and not a finding."]}, "run_times": ["r²SCAN relaxation of the perfect crystal, in the DFT code (2 atoms): 9 s on 8 vCPUs (AMD EPYC).", "a search of paths of slip on the learned potential PET-MAD (8 atoms): 16 s on 16 vCPUs (AMD EPYC).", "r²SCAN single points of the perfect crystal, in the DFT code (12 atoms): 45 s on 8 vCPUs (Intel Xeon).", "r²SCAN relaxations and single points along a slip, in the DFT code, 2 runs (12 atoms): 81 to 325 s each on 16 vCPUs (AMD EPYC 9755, Intel Xeon 6975P-C).", "HSE06 single points on r²SCAN's structures, in the DFT code (12 atoms): 169 s on 16 vCPUs (AMD EPYC).", "PBEsol search for the perfect crystal's volume, in the DFT code (2 atoms): 5 s on 8 vCPUs (AMD EPYC).", "PBEsol single points on r²SCAN's structures, in the DFT code (12 atoms): 135 s on 16 vCPUs (Intel Xeon).", "LDA search for the perfect crystal's volume, in the DFT code (2 atoms): 4 s on 8 vCPUs (AMD EPYC).", "LDA single points on r²SCAN's structures, in the DFT code (12 atoms): 58 s on 16 vCPUs (Intel Xeon)."]}